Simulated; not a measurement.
{"material": "P-6m2 WN(10-10) on C2/m As₂Te₃(100)", "family": "metals on semiconductors and insulators", "design": {"substrate": "As2Te3", "film": "WN", "fit": 1}, "method": "One abrupt interface between two stoichiometric slabs in vacuum, at 0 K, with the film strained to the substrate. Indices are on the axes of each space group's standard setting. Each crystal was relaxed beforehand in r²SCAN+rVV10 in VASP. The learned potential PET-MAD ranked its faces and endings, and with D3 chose the arrangement, and but for magnetic metals and some other magnets set the film's thinning and inner displacements and each slab's far face, which DFT holds as they are. r²SCAN+rVV10 in our DFT code (PAW, 480 eV, dipole correction) relaxed up to 6 Å on each side of the interface, and the same atoms of each slab alone, for up to three pairs of endings. The values are those of the pair with the highest work of separation less the cost of its two cuts, which is the potential's less what the bare slabs gain in DFT. Band edges are those of the unstrained bulk crystals in HSE06, plus any spin–orbit shift from r²SCAN in VASP, lined up by the atoms' potentials in each slab's middle, and followed to the interface along any field there.", "check_against_measurements": {"summary": "The barriers were compared with published measurements on 249 pairs, whatever face was measured and with a pair's two barriers related by its measured gap, and were 0.45 eV off for electrons and 0.53 for holes (root mean square), with the largest misses on wide gaps. Their differences between two substrates under one metal beat predicting none, though for electrons only narrowly without the gaps of over 5 eV, but those between two metals on one substrate didn't: they were 0.44 eV off against 0.38, though 70% of those measured at 0.2 eV or more had the right sign. The works were compared with those of 62 pairs, mostly from liquid drops on ceramics or glass and then raised by 28% (the median by which the solid metals' calculated surface energies exceed their liquids' measured surface tensions), and were 0.76 J/m² too high on average, most of all on nitrides, SiC and diamond, and their differences were worse than predicting none (1.04 against 0.54 J/m²). The dipole is unchecked. Where two metals' barriers were calculated to differ by 0.65 eV or more, the measured difference was typically a third of that, so a ranking of metals is the calculation's, and may not hold in real contacts. The 25 electron barriers that were calculated at 0.6 eV or less, with 1.5 eV or more for holes, were 0.5 eV too low on average. About a fifth of the library was added after this comparison: most of its magnets, ordered alloys and semimetals, every crystal of over 24 atoms, and those with Pr, Nd or a noble gas. Eleven electron barriers with those metals, seven of them Cr's, were then 0.77 eV off, or 0.43 without Cr on BN, which was 2.2 eV too low. Three more were stopped unfinished.", "properties": {"electron barrier": {"bar": "missed, with an error in a change of substrate of 0.63 eV, against a bar of 0.40 and 1.31 for predicting no change", "least_change_taken_as_resolved": "0.65 eV"}, "hole barrier": {"bar": "missed, with an error in a change of substrate of 0.80 eV, against a bar of 0.40 and 1.71 for predicting no change", "least_change_taken_as_resolved": "0.8 eV"}}, "failed": {"a barrier's change between two metals on one substrate": "an error of 0.44 eV, against a bar of 0.40 and 0.38 for predicting no change", "work of separation": "an error in a change of 1.04 J/m², against a bar of 0.45 and 0.54 for predicting no change"}}, "known_limit": "Against measurements of liquid metals on crystals with a gap, this method's works of separation did worse than predicting no change. They are those of ideal, clean faces, and can be many times the measured ones, above all on diamond, SiC and nitrides. Our DFT code often warns that a k-mesh, which is shifted off Γ, lacks the crystal's symmetry. For 107 bulk crystals with that warning, the HSE06 gaps were within 0.1 eV of VASP's. Its effect on the slabs is untested.", "warnings": ["Spin–orbit coupling may close or invert As₂Te₃'s gap, which these edges don't allow for, so they may be out by a few tenths of an eV.", "Nothing tests how far the two crystals would react in time, or whether this interface could be grown. Other faces, endings or oxygen contents can give very different values."], "substrate": {"formula": "As2Te3", "space_group": "C2/m", "lattice_lengths_A": [14.653, 4.022, 10.022], "face": "(100)", "cells_in_the_ending": 1, "outer_planes_before_relaxing": "Te, AsTe at 1.3 Å, AsTe at 2.6 Å", "on_the_relaxed_bare_face": "each element's outermost atom lies at a depth of 0.0 Å for Te and 1.2 Å for As", "hse06_gap_eV": 0.67, "r2scan_rvv10_gap_without_spin_orbit_coupling_eV": 0.57, "spin_orbit_coupling_included": true, "bare_ionisation_energy_eV": 4.88, "bare_electron_affinity_eV": 4.22}, "film": {"formula": "WN", "space_group": "P-6m2", "lattice_lengths_A": [2.845, 2.845, 2.888], "face": "(10-10)", "cells_in_the_ending": 1, "outer_planes_before_relaxing": "N, W at 0.8 Å, N at 2.5 Å", "on_the_relaxed_bare_face": "each element's outermost atom lies at a depth of 0.0 Å for N and 0.7 Å for W", "note": "The lattice lengths are the unstrained crystal's, and the bare levels the strained film's.", "bare_work_function_eV": 5.03}, "fit": "10 cells of WN(10-10) on 2 of As₂Te₃(100), with [1-21-3] along [010], in 80.6 Å² and 180 atoms; the film is strained by −0.2% and −1.7% in the plane and +1.1% along its normal", "values": {"electron_barrier_eV": 0.51, "hole_barrier_eV": 0.16, "work_of_separation_J_per_m2": 0.27, "shortest_distance_across_A": 3.09, "interface_dipole_eV": 0.31}, "standard_errors": {}, "definitions": {"electron_barrier_eV": "The substrate's conduction edge less the Fermi level.", "hole_barrier_eV": "The Fermi level less the substrate's valence edge.", "work_of_separation_J_per_m2": "The energy to part the interface into two relaxed slabs, with the film still strained.", "shortest_distance_across_A": "The shortest distance between an atom of the substrate and one of the film.", "interface_dipole_eV": "How far joining raises the film's levels against the substrate's, from where a common vacuum level puts them."}, "search": ["the learned potential PET-MAD, with D3's dispersion, relaxed 32 placings, and has a work of separation of 0.21 J/m² for this one", "As₂Te₃ ends, before relaxing and in one cell of its face, in Te, AsTe at 1.3 Å, AsTe at 2.6 Å", "WN ends, before relaxing and in one cell of its face, in N, W at 0.8 Å, N at 2.5 Å"], "other_endings": [], "bonding": "shortest distance across 3.09 Å (N–Te, the film's atom first); contacts within 1.17 times their covalent radii and 0.7 Å of both atoms' shortest: none", "structure": {"cell_A": [[4.022, 0.0, 0.0], [0.0, 20.045, 0.0], [0.0, 0.0, 56.0]], "symbols": "Te As Te As Te Te As Te As Te Te As Te As Te Te As Te As Te Te As Te As Te Te As Te As Te Te As Te As Te Te As Te As Te Te As Te As Te Te As Te As Te Te As Te As Te Te As Te As Te Te As Te As Te Te As Te As Te Te As Te As Te Te As Te As Te W N W N W N W N W N W N W N W N W N W N W N W N W N W N W N W N W N W N W N W N W N W N W N W N W N W N W N W N W N W N W N W N W N W N W N W N W N W N W N W N W N W N W N W N W N W N W N W N W N W N", "substrate_atoms": 80, "positions_from_the_learned_potential_A": [[2.01, 5.13, 7.18], [4.02, 6.5, 8.38], [4.01, 1.83, 8.59], [2.0, 3.48, 9.72], [2.0, 8.78, 10.03], [4.02, 5.36, 10.74], [4.01, 0.61, 11.06], [2.0, 2.27, 12.17], [2.01, 7.55, 12.35], [0.0, 8.96, 13.56], [4.02, 4.61, 14.55], [2.01, 6.02, 15.76], [2.01, 1.3, 15.93], [4.02, 2.95, 17.04], [4.02, 8.18, 17.31], [2.01, 4.8, 18.1], [2.01, 0.01, 18.37], [4.02, 1.66, 19.48], [4.02, 6.96, 19.65], [2.01, 8.37, 20.86], [2.01, 4.02, 21.85], [0.0, 5.43, 23.06], [4.02, 0.71, 23.23], [2.01, 2.36, 24.34], [2.01, 7.59, 24.61], [4.02, 4.21, 25.4], [0.0, 9.44, 25.67], [2.01, 1.07, 26.78], [2.01, 6.37, 26.96], [0.0, 7.78, 28.16], [4.02, 3.43, 29.15], [2.01, 4.77, 30.41], [2.0, 0.11, 30.54], [4.01, 1.72, 31.72], [4.02, 7.07, 32.04], [2.01, 3.59, 32.76], [2.01, 9.0, 32.98], [4.01, 0.39, 34.12], [4.02, 6.08, 34.48], [2.0, 7.59, 35.47], [2.01, 15.15, 7.18], [4.02, 16.53, 8.38], [4.01, 11.85, 8.59], [2.0, 13.51, 9.72], [2.0, 18.8, 10.03], [4.02, 15.39, 10.74], [4.01, 10.63, 11.06], [2.0, 12.29, 12.17], [2.01, 17.58, 12.35], [0.0, 18.98, 13.56], [4.02, 14.64, 14.55], [2.01, 16.04, 15.76], [2.01, 11.32, 15.93], [4.02, 12.97, 17.04], [4.02, 18.2, 17.31], [2.01, 14.82, 18.1], [2.01, 10.03, 18.37], [4.02, 11.68, 19.48], [4.02, 16.98, 19.65], [2.01, 18.39, 20.86], [2.01, 14.05, 21.85], [0.0, 15.45, 23.06], [4.02, 10.73, 23.23], [2.01, 12.38, 24.34], [2.01, 17.61, 24.61], [4.02, 14.23, 25.4], [0.0, 19.46, 25.67], [2.01, 11.09, 26.78], [2.01, 16.39, 26.96], [0.0, 17.8, 28.16], [4.02, 13.45, 29.15], [2.01, 14.86, 30.34], [2.01, 10.18, 30.47], [0.0, 11.8, 31.61], [4.02, 17.0, 31.82], [2.02, 13.63, 32.66], [2.0, 18.81, 32.94], [4.02, 10.63, 34.13], [4.02, 15.7, 34.12], [2.01, 17.03, 35.35], [1.98, 16.06, 48.82], [3.99, 16.06, 48.09], [2.98, 17.06, 46.43], [0.97, 17.06, 45.58], [1.98, 16.06, 43.93], [3.99, 16.06, 43.1], [2.98, 17.06, 41.44], [0.97, 17.06, 40.65], [1.98, 16.05, 38.98], [3.99, 16.07, 38.29], [1.98, 0.02, 48.82], [3.99, 0.02, 48.09], [2.98, 1.02, 46.43], [0.97, 1.02, 45.58], [1.98, 0.03, 43.93], [3.99, 0.02, 43.1], [2.98, 1.03, 41.44], [0.97, 1.03, 40.65], [1.99, 0.04, 39.0], [3.99, 0.02, 38.29], [3.99, 18.06, 48.82], [1.98, 18.06, 48.09], [0.97, 19.07, 46.43], [2.98, 19.07, 45.58], [3.99, 18.07, 43.93], [1.98, 18.06, 43.1], [0.97, 19.07, 41.45], [2.98, 19.07, 40.66], [4.0, 18.07, 39.0], [1.98, 18.08, 38.31], [1.98, 4.03, 48.82], [3.99, 4.03, 48.09], [2.98, 5.03, 46.43], [0.97, 5.03, 45.58], [1.98, 4.03, 43.93], [3.99, 4.03, 43.1], [2.98, 5.04, 41.44], [0.97, 5.03, 40.65], [1.98, 4.02, 39.0], [3.99, 4.03, 38.29], [3.99, 2.03, 48.82], [1.98, 2.03, 48.09], [0.97, 3.03, 46.43], [2.98, 3.03, 45.58], [3.99, 2.03, 43.93], [1.98, 2.03, 43.1], [0.97, 3.03, 41.44], [2.98, 3.03, 40.65], [3.99, 2.03, 38.99], [1.98, 2.03, 38.3], [1.98, 8.04, 48.82], [3.99, 8.04, 48.09], [2.98, 9.04, 46.43], [0.97, 9.04, 45.58], [1.98, 8.04, 43.93], [3.99, 8.04, 43.1], [2.98, 9.04, 41.44], [0.97, 9.04, 40.64], [1.99, 8.04, 38.98], [4.0, 8.03, 38.29], [3.99, 6.04, 48.82], [1.98, 6.03, 48.09], [0.97, 7.04, 46.43], [2.98, 7.04, 45.58], [3.99, 6.04, 43.93], [1.98, 6.04, 43.1], [0.97, 7.04, 41.44], [2.98, 7.04, 40.65], [3.99, 6.03, 38.99], [1.98, 6.02, 38.31], [1.98, 12.05, 48.82], [3.99, 12.05, 48.09], [2.98, 13.05, 46.43], [0.97, 13.05, 45.58], [1.98, 12.05, 43.93], [3.99, 12.05, 43.1], [2.98, 13.05, 41.44], [0.97, 13.05, 40.64], [1.98, 12.05, 38.98], [3.99, 12.05, 38.28], [3.99, 10.05, 48.82], [1.98, 10.04, 48.09], [0.97, 11.05, 46.43], [2.98, 11.05, 45.58], [3.99, 10.05, 43.93], [1.98, 10.05, 43.1], [0.97, 11.05, 41.44], [2.98, 11.05, 40.64], [4.0, 10.05, 38.98], [1.98, 10.05, 38.28], [3.99, 14.05, 48.82], [1.98, 14.05, 48.09], [0.97, 15.06, 46.43], [2.98, 15.06, 45.58], [3.99, 14.06, 43.93], [1.98, 14.05, 43.1], [0.97, 15.06, 41.43], [2.98, 15.06, 40.64], [3.99, 14.05, 38.98], [1.98, 14.05, 38.29]], "relaxed_positions_A": [[2.01, 5.13, 7.18], [4.02, 6.5, 8.38], [4.01, 1.83, 8.59], [2.0, 3.48, 9.72], [2.0, 8.78, 10.03], [4.02, 5.36, 10.74], [4.01, 0.61, 11.06], [2.0, 2.27, 12.17], [2.01, 7.55, 12.35], [0.0, 8.96, 13.56], [4.02, 4.61, 14.55], [2.01, 6.02, 15.76], [2.01, 1.3, 15.93], [4.02, 2.95, 17.04], [4.02, 8.18, 17.31], [2.01, 4.8, 18.1], [2.01, 0.01, 18.37], [4.02, 1.66, 19.48], [4.02, 6.96, 19.65], [2.01, 8.37, 20.86], [2.01, 4.02, 21.85], [0.0, 5.43, 23.06], [4.02, 0.71, 23.23], [2.01, 2.36, 24.34], [2.01, 7.59, 24.61], [4.02, 4.21, 25.4], [0.0, 9.44, 25.67], [2.01, 1.07, 26.78], [2.01, 6.37, 26.96], [0.0, 7.78, 28.16], [4.02, 3.43, 29.15], [2.01, 4.81, 30.4], [2.01, 0.13, 30.56], [4.02, 1.77, 31.71], [4.02, 7.09, 31.97], [2.01, 3.61, 32.74], [2.01, 8.97, 32.95], [4.02, 0.45, 34.12], [4.01, 6.04, 34.37], [2.0, 7.55, 35.42], [2.01, 15.15, 7.18], [4.02, 16.53, 8.38], [4.01, 11.85, 8.59], [2.0, 13.51, 9.72], [2.0, 18.8, 10.03], [4.02, 15.39, 10.74], [4.01, 10.63, 11.06], [2.0, 12.29, 12.17], [2.01, 17.58, 12.35], [0.0, 18.98, 13.56], [4.02, 14.64, 14.55], [2.01, 16.04, 15.76], [2.01, 11.32, 15.93], [4.02, 12.97, 17.04], [4.02, 18.2, 17.31], [2.01, 14.82, 18.1], [2.01, 10.03, 18.37], [4.02, 11.68, 19.48], [4.02, 16.98, 19.65], [2.01, 18.39, 20.86], [2.01, 14.05, 21.85], [0.0, 15.45, 23.06], [4.02, 10.73, 23.23], [2.01, 12.38, 24.34], [2.01, 17.61, 24.61], [4.02, 14.23, 25.4], [0.0, 19.46, 25.67], [2.01, 11.09, 26.78], [2.01, 16.39, 26.96], [0.0, 17.8, 28.16], [4.02, 13.45, 29.15], [2.01, 14.86, 30.35], [2.01, 10.19, 30.46], [-0.0, 11.81, 31.59], [4.02, 17.04, 31.85], [2.01, 13.61, 32.67], [2.01, 18.86, 32.97], [4.02, 10.59, 34.1], [4.02, 15.74, 34.13], [2.01, 17.09, 35.37], [1.98, 16.05, 48.81], [3.99, 16.05, 48.09], [2.99, 17.05, 46.43], [0.97, 17.05, 45.57], [1.98, 16.06, 43.93], [3.99, 16.05, 43.09], [2.98, 17.05, 41.43], [0.97, 17.05, 40.65], [1.98, 16.05, 38.97], [3.99, 16.06, 38.26], [1.98, 0.02, 48.81], [3.99, 0.01, 48.09], [2.99, 1.02, 46.43], [0.97, 1.02, 45.57], [1.98, 0.02, 43.93], [3.99, 0.02, 43.09], [2.98, 1.02, 41.44], [0.97, 1.02, 40.65], [1.98, 0.02, 38.99], [3.99, 0.02, 38.26], [3.99, 18.06, 48.81], [1.98, 18.05, 48.09], [0.98, 19.06, 46.43], [2.98, 19.06, 45.57], [3.99, 18.06, 43.93], [1.98, 18.06, 43.09], [0.97, 19.06, 41.44], [2.98, 19.07, 40.66], [3.99, 18.06, 39.0], [1.98, 18.08, 38.29], [1.98, 4.02, 48.81], [3.99, 4.02, 48.09], [2.99, 5.03, 46.43], [0.97, 5.03, 45.57], [1.98, 4.03, 43.93], [3.99, 4.03, 43.09], [2.99, 5.03, 41.44], [0.98, 5.02, 40.66], [1.98, 4.02, 38.99], [3.99, 4.03, 38.26], [3.99, 2.02, 48.81], [1.98, 2.02, 48.09], [0.98, 3.02, 46.43], [2.98, 3.02, 45.57], [3.99, 2.02, 43.93], [1.98, 2.02, 43.09], [0.97, 3.02, 41.44], [2.99, 3.02, 40.65], [3.99, 2.02, 38.98], [1.98, 2.02, 38.25], [1.98, 8.03, 48.81], [3.99, 8.03, 48.09], [2.99, 9.04, 46.43], [0.97, 9.04, 45.57], [1.98, 8.04, 43.93], [3.99, 8.03, 43.09], [2.98, 9.04, 41.42], [0.97, 9.04, 40.64], [1.98, 8.04, 38.98], [3.99, 8.03, 38.26], [3.99, 6.03, 48.81], [1.98, 6.03, 48.09], [0.98, 7.03, 46.43], [2.98, 7.03, 45.57], [3.99, 6.03, 43.93], [1.98, 6.03, 43.09], [0.97, 7.03, 41.43], [2.99, 7.03, 40.65], [3.99, 6.03, 38.99], [1.98, 6.01, 38.28], [1.98, 12.04, 48.81], [3.99, 12.04, 48.09], [2.99, 13.04, 46.43], [0.97, 13.04, 45.57], [1.98, 12.05, 43.93], [3.99, 12.04, 43.09], [2.98, 13.05, 41.43], [0.98, 13.04, 40.64], [1.98, 12.04, 38.97], [3.99, 12.04, 38.25], [3.99, 10.04, 48.81], [1.98, 10.04, 48.09], [0.98, 11.04, 46.43], [2.98, 11.04, 45.57], [3.99, 10.04, 43.93], [1.98, 10.04, 43.09], [0.97, 11.04, 41.43], [2.98, 11.04, 40.64], [3.99, 10.04, 38.97], [1.98, 10.04, 38.25], [3.99, 14.05, 48.81], [1.98, 14.05, 48.09], [0.98, 15.05, 46.43], [2.98, 15.05, 45.57], [3.99, 14.05, 43.93], [1.98, 14.05, 43.09], [0.97, 15.05, 41.43], [2.98, 15.05, 40.64], [3.99, 14.05, 38.97], [1.98, 14.05, 38.25]], "largest_force_eV_per_A": 0.026}, "run_times": ["structure search with the learned potential PET-MAD and D3 (180 atoms): 279 s on 16 vCPUs (AMD EPYC).", "r²SCAN+rVV10 potentials and edges of a bulk crystal in our DFT code (10 atoms): 6 s on 16 vCPUs (AMD EPYC).", "HSE06 band edges of a bulk crystal in our DFT code (10 atoms): 19 s on 16 vCPUs (AMD EPYC).", "r²SCAN+rVV10 relaxation of a slab in our DFT code, 3 runs (80 to 180 atoms): 145 to 1,379 s each on 16 vCPUs (AMD EPYC, Intel Xeon).", "r²SCAN+rVV10 single point of a slab in our DFT code (180 atoms): 266 s on 60 vCPUs (AMD EPYC).", "r²SCAN+rVV10 single point of a slab in our DFT code, 2 runs (80 to 100 atoms): 192 to 217 s each on 16 vCPUs (Intel Xeon)."]}